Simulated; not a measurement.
{"property": "energy of slip along a plane", "host": "BeTe", "host_structure": "zinc-blende", "slip": "slip by 1/2[1 -1 0] on (1 1 1), in the shuffle set", "series": ["The slip by 1/2[1 -1 0] on (1 1 1), in the shuffle set in zinc-blende crystals", "Slip in zinc-blende BeTe"], "definition": "It's the generalised stacking-fault energy: the excess over the perfect crystal, for each unit of area, as the crystal above a plane slips on that below. Its highest value is the unstable fault energy, and isn't a dislocation's Peierls barrier. On the straight path the atoms and the cell relax only along the normal. Its second half mirrors its first. On the free path they also relax sideways, at right angles to the vector. No atom relaxes along the vector, and the plane keeps its smallest cell, so a lower route may exist.", "method": "r²SCAN, with plane waves and PAW, in a leaning periodic cell of 14 atoms with no vacuum, and one slip plane in its 23 Å. The learned potential PET-MAD mapped 165 shifts, up to 1.4 Å to either side of the straight path. Its lowest route gave the free path's starts. The plane waves faded out smoothly about a cutoff of 300 eV, with Gaussian smearing of 0.05 eV, and energies are taken to zero width. It was relaxed on 7×7×1 k-points, and its energy is on 12×12×1. The DFT code's search for lower electronic states ran on each final structure, and included magnetic ones. HSE06, PBEsol and LDA repeated the highest points as single points on r²SCAN's structures, at 300, 300 and 300 eV. The structures were scaled by 0.991 for PBEsol and 0.982 for LDA, which brings the pure host to that functional's own volume. HSE06 took the coarser mesh, and its energies add r²SCAN's change from that to the finer one. There is no spin–orbit coupling, and no vibration or temperature. Neighbours are listed out to 2.99 Å, or to 1.22 times the nearest one's distance if that is more.", "known_errors": "The energy of slip hasn't been checked against measurements. Cells half as long again moved six curves' tops by 0.3% on average. A search on a wider grid, with about four times the points, found no lower unbroken path for any of 20 curves drawn at random.", "geometry_r2SCAN": {"vector_in_the_printed_cells_ang": [2.001, -3.465, 0.0], "its_length_ang": 4.001, "gap_between_the_atomic_planes_ang": 2.45}, "straight_path": {"highest_energy_mJ_per_m2": {"r2SCAN": 1183, "HSE06": 1219, "PBEsol": 1123, "LDA": 1170}, "agreement": "The methods agree on the sign. They span 96, or 8% of their mean size.", "its_share_of_the_vector": 0.5, "steepest_slope_r2SCAN_GPa": 9.89, "curve_r2SCAN": {"share_of_the_vector": [0.071, 0.143, 0.214, 0.286, 0.357, 0.429, 0.5], "energy_mJ_per_m2": [41.4, 166, 368, 632, 906, 1110, 1183], "restoring_stress_GPa": [2.9, 5.76, 8.34, 9.84, 8.84, 5.03, 0.0], "expansion_along_the_normal_ang": [0.01, 0.02, 0.04, 0.08, 0.15, 0.24, 0.28], "gap_on_the_mesh_eV": [2.37, 2.25, 2.08, 1.87, 1.62, 1.4, 1.41], "shortest_distance_across_the_plane_ang": ["Be–Te 2.46", "Be–Te 2.50", "Be–Te 2.57", "Be–Te 2.69", "Be–Te 2.88", "Be–Te 3.13", "Be–Te 3.34"]}, "at_the_highest_point_r2SCAN": {"on_the_coarser_mesh_mJ_per_m2": 1189, "nearest_inequivalent_atoms": [{"element": "Be", "height_ang": -4.61, "neighbours_ang": "3 Te at 2.445, 1 Te at 2.480", "bader_charge_e": 1.55}, {"element": "Te", "height_ang": -2.13, "neighbours_ang": "3 Be at 2.443, 1 Be at 2.480", "bader_charge_e": -1.64}, {"element": "Be", "height_ang": -1.33, "neighbours_ang": "3 Te at 2.443", "bader_charge_e": 1.55}, {"element": "Te", "height_ang": 1.33, "neighbours_ang": "3 Be at 2.461", "bader_charge_e": -1.46}, {"element": "Be", "height_ang": 2.18, "neighbours_ang": "4 Te at 2.461", "bader_charge_e": 1.56}, {"element": "Te", "height_ang": 4.65, "neighbours_ang": "3 Be at 2.446, 1 Be at 2.461", "bader_charge_e": -1.56}], "cell_ang": [[4.001, 0.0, 0.0], [2.0, 3.465, 0.0], [-1.0, -0.577, 23.144]], "atoms_ang": ["Te 0.000 0.000 1.080", "Be 2.000 1.155 1.884", "Te 2.000 1.155 4.353", "Be 4.001 2.310 5.154", "Te 4.001 2.310 7.634", "Be 0.000 0.000 8.428", "Te 3.001 1.732 11.097", "Be 5.001 2.887 11.947", "Te 5.001 2.887 14.408", "Be 1.000 0.577 15.212", "Te 1.000 0.577 17.680", "Be 3.001 1.732 18.485", "Te 3.001 1.732 20.952", "Be 5.001 2.887 21.757"]}}, "free_path": {"highest_energy_mJ_per_m2": {"r2SCAN": 1078, "HSE06": 1115, "PBEsol": 1004, "LDA": 1045}, "agreement": "The methods agree on the sign. They span 111, or 10% of their mean size.", "its_share_of_the_vector": 0.5, "curve_r2SCAN": {"share_of_the_vector": [0.071, 0.143, 0.214, 0.286, 0.357, 0.429, 0.5, 0.571, 0.643, 0.714, 0.786, 0.857, 0.929], "energy_mJ_per_m2": [41.3, 163, 358, 604, 849, 1021, 1078, 1021, 849, 604, 358, 163, 41.3], "restoring_stress_GPa": [2.88, 5.62, 7.92, 8.98, 7.71, 4.06, 0.0, -4.06, -7.71, -8.98, -7.92, -5.62, -2.88], "expansion_along_the_normal_ang": [0.01, 0.01, 0.02, 0.05, 0.08, 0.13, 0.15, 0.13, 0.08, 0.05, 0.02, 0.01, 0.01], "move_to_the_side_ang": [-0.01, -0.06, -0.16, -0.27, -0.42, -0.57, -0.66, -0.57, -0.42, -0.27, -0.16, -0.06, -0.01], "gap_on_the_mesh_eV": [2.37, 2.24, 2.05, 1.81, 1.57, 1.45, 1.56, 1.45, 1.57, 1.81, 2.05, 2.24, 2.37], "shortest_distance_across_the_plane_ang": ["Be–Te 2.46", "Be–Te 2.50", "Be–Te 2.56", "Be–Te 2.67", "Be–Te 2.85", "Be–Te 3.08", "Be–Te 3.29", "Be–Te 3.08", "Be–Te 2.85", "Be–Te 2.67", "Be–Te 2.56", "Be–Te 2.50", "Be–Te 2.46"]}, "at_the_highest_point_r2SCAN": {"on_the_coarser_mesh_mJ_per_m2": 1084, "nearest_inequivalent_atoms": [{"element": "Be", "height_ang": -4.53, "neighbours_ang": "3 Te at 2.446, 1 Te at 2.475", "bader_charge_e": 1.56}, {"element": "Te", "height_ang": -2.06, "neighbours_ang": "1 Be at 2.405, 2 Be at 2.454, 1 Be at 2.475", "bader_charge_e": -1.64}, {"element": "Be", "height_ang": -1.28, "neighbours_ang": "1 Te at 2.405, 2 Te at 2.454", "bader_charge_e": 1.55}, {"element": "Te", "height_ang": 1.28, "neighbours_ang": "1 Be at 2.446, 2 Be at 2.478", "bader_charge_e": -1.46}, {"element": "Be", "height_ang": 2.15, "neighbours_ang": "1 Te at 2.446, 1 Te at 2.454, 2 Te at 2.478", "bader_charge_e": 1.56}, {"element": "Te", "height_ang": 4.6, "neighbours_ang": "3 Be at 2.447, 1 Be at 2.454", "bader_charge_e": -1.56}], "cell_ang": [[4.001, 0.0, 0.0], [2.0, 3.465, 0.0], [-1.569, -0.906, 23.021]], "atoms_ang": ["Te 0.059 0.034 1.148", "Be 2.059 1.189 1.954", "Te 2.064 1.192 4.420", "Be 4.067 2.348 5.226", "Te 4.007 2.313 7.699", "Be -0.025 -0.014 8.477", "Te 2.484 1.434 11.032", "Be 4.464 2.578 11.900", "Te 4.486 2.590 14.355", "Be 0.485 0.280 15.160", "Te 0.485 0.280 17.625", "Be 2.486 1.435 18.432", "Te 2.489 1.437 20.897", "Be 4.489 2.592 21.704"]}}, "perfect_crystal_r2SCAN": {"space_group": "F-43m (216)", "unstrained_cell_to_which_the_indices_refer": {"a_ang": 5.658, "b_ang": 5.658, "c_ang": 5.658, "alpha": 90.0, "beta": 90.0, "gamma": 90.0}, "bulk_modulus_at_fixed_shape_and_sites_GPa": 59, "unstrained_gap_eV": 2.38, "atoms": [{"element": "Te", "neighbours_ang": "4 Be at 2.450", "bader_charge_e": -1.56}, {"element": "Be", "neighbours_ang": "4 Te at 2.450", "bader_charge_e": 1.56}]}, "run_times": ["r²SCAN relaxation of the perfect crystal, in the DFT code (2 atoms): 7 s on 8 vCPUs (AMD EPYC).", "a search of paths of slip on the learned potential PET-MAD (8 atoms): 19 s on 16 vCPUs (AMD EPYC).", "r²SCAN single points of the perfect crystal, in the DFT code (14 atoms): 102 s on 8 vCPUs (Intel Xeon).", "r²SCAN relaxations and single points along a slip, in the DFT code, 3 runs (14 atoms): 25 to 637 s each on 16 vCPUs (AMD EPYC, Intel Xeon).", "HSE06 single points on r²SCAN's structures, in the DFT code (14 atoms): 200 s on 16 vCPUs (Intel Xeon).", "PBEsol search for the perfect crystal's volume, in the DFT code (2 atoms): 5 s on 8 vCPUs (AMD EPYC).", "PBEsol single points on r²SCAN's structures, in the DFT code (14 atoms): 30 s on 16 vCPUs (Intel Xeon 6975P-C).", "LDA search for the perfect crystal's volume, in the DFT code (2 atoms): 4 s on 8 vCPUs (AMD EPYC).", "LDA single points on r²SCAN's structures, in the DFT code (14 atoms): 34 s on 16 vCPUs (AMD EPYC 9755)."]}